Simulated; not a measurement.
{"material": "amorphous Si₄₃Al₃₀Y₂₇ oxynitride with 15% N", "family": "silicate, aluminate and oxynitride glasses", "design": {"Al": 30, "Mg": 0, "Sr": 0, "La": 0, "Y": 27, "Sc": 0, "Ta": 0, "Ti": 0, "nitrogen": 15}, "nominal_atomic_percent": {"Si": 16.57, "Al": 11.56, "Y": 10.4, "O": 52.25, "N": 9.22}, "method": "One small cell of this glass, which a learned potential quenched from the melt. r²SCAN in the DFT code relaxed the atoms without spin, in a cell whose volume the potential had set, and HSE06 was run on the result. A gap lies between a cell's highest filled and lowest empty levels at Γ, so tail and defect states count. The formation energy is from the elements' crystals and O₂ and N₂ molecules, with no correction. The quench is many orders of magnitude faster than any real melt's, and the glass has no hydrogen or pores, so a deposited film may be denser or lighter. This composition may crystallise, unmix or lose nitrogen when it is really melted.", "check_against_measurements": "None of these values has been checked against measurements.", "atoms_in_the_cell": {"Al": 9, "N": 7, "O": 41, "Si": 13, "Y": 8}, "shows_crystalline_order": false, "formation_energy_ev_per_atom": -2.923, "r2scan_gap_ev": 3.356, "hse06_gap_ev": 4.298, "relaxation": {"converged": true, "steps": 8, "energy_change_ev": -0.123, "largest_force_left_ev_per_angstrom": 0.018}, "structure_from_the_learned_potential": {"cubic_cell_side_angstrom": 10.018, "positions_angstrom": {"Al": [[9.86, 1.431, 0.188], [4.939, 8.599, 4.577], [1.588, 2.573, 8.699], [9.512, 8.319, 0.993], [8.892, 1.979, 7.064], [3.55, 3.041, 6.772], [7.388, 9.144, 6.641], [0.226, 8.313, 5.977], [2.48, 4.969, 8.722]], "N": [[0.361, 9.687, 0.154], [7.722, 7.755, 7.908], [2.974, 1.743, 5.527], [1.68, 0.818, 7.79], [7.51, 0.838, 7.313], [0.529, 8.26, 7.788], [0.11, 1.66, 5.669]], "O": [[1.74, 3.725, 7.234], [1.598, 1.895, 0.401], [6.552, 3.539, 1.977], [7.853, 8.606, 1.503], [5.166, 7.701, 8.9], [5.329, 2.562, 7.12], [3.009, 6.09, 7.433], [6.786, 0.882, 2.032], [3.454, 3.344, 8.717], [2.9, 9.125, 9.514], [1.515, 9.336, 5.341], [3.52, 5.596, 0.069], [6.735, 5.488, 9.165], [9.503, 5.681, 7.816], [8.057, 5.67, 1.825], [6.827, 5.408, 4.049], [4.157, 4.453, 5.77], [6.555, 2.393, 9.391], [8.818, 2.514, 1.159], [5.263, 5.685, 1.81], [5.146, 9.295, 0.925], [1.152, 4.362, 9.801], [5.36, 2.092, 4.232], [0.307, 6.707, 5.1], [0.416, 3.702, 3.863], [5.675, 6.138, 6.885], [8.225, 2.306, 3.715], [3.208, 1.956, 2.677], [3.248, 7.69, 1.944], [3.926, 7.098, 5.042], [6.174, 8.445, 3.269], [9.668, 2.397, 8.68], [8.307, 3.547, 6.426], [0.236, 7.963, 2.564], [5.052, 0.356, 8.566], [5.83, 8.905, 5.967], [9.455, 6.937, 9.944], [0.607, 1.285, 2.894], [3.86, 9.797, 3.798], [2.683, 5.335, 2.602], [8.622, 8.71, 5.388]], "Si": [[1.616, 0.847, 6.059], [1.362, 9.449, 8.733], [7.579, 2.251, 2.209], [6.685, 5.141, 2.46], [3.902, 1.445, 4.112], [4.147, 6.011, 6.291], [6.155, 1.486, 8.09], [6.366, 6.802, 8.232], [9.297, 7.229, 8.327], [3.675, 6.173, 1.583], [4.567, 9.103, 9.411], [9.878, 2.138, 4.06], [6.453, 9.322, 1.904]], "Y": [[2.28, 0.071, 1.783], [5.285, 4.003, 9.84], [8.306, 7.365, 3.623], [8.91, 4.689, 9.788], [0.153, 4.61, 6.006], [6.383, 3.563, 5.371], [1.698, 3.423, 2.045], [1.98, 7.225, 3.735]]}}, "structure_relaxed_by_dft": {"cubic_cell_side_angstrom": 10.018, "positions_angstrom": {"Al": [[9.865, 1.439, 0.176], [4.934, 8.609, 4.58], [1.603, 2.56, 8.68], [9.53, 8.337, 0.996], [8.878, 1.96, 7.056], [3.533, 3.046, 6.745], [7.37, 9.155, 6.63], [0.215, 8.324, 5.962], [2.475, 4.994, 8.75]], "N": [[0.386, 9.698, 0.15], [7.714, 7.758, 7.887], [2.954, 1.757, 5.483], [1.717, 0.819, 7.782], [7.492, 0.835, 7.311], [0.497, 8.289, 7.773], [0.095, 1.608, 5.679]], "O": [[1.738, 3.725, 7.234], [1.595, 1.93, 0.407], [6.551, 3.523, 2.006], [7.87, 8.609, 1.522], [5.153, 7.669, 8.89], [5.294, 2.547, 7.096], [2.995, 6.111, 7.449], [6.793, 0.866, 2.046], [3.453, 3.375, 8.725], [2.904, 9.112, 9.521], [1.529, 9.315, 5.341], [3.511, 5.591, 0.119], [6.744, 5.472, 9.149], [9.508, 5.696, 7.826], [8.068, 5.652, 1.815], [6.869, 5.399, 4.056], [4.122, 4.47, 5.752], [6.477, 2.356, 9.388], [8.8, 2.484, 1.149], [5.276, 5.679, 1.854], [5.178, 9.303, 0.877], [1.14, 4.391, 9.824], [5.364, 2.084, 4.247], [0.299, 6.712, 5.085], [0.423, 3.676, 3.897], [5.664, 6.106, 6.889], [8.24, 2.293, 3.718], [3.268, 1.963, 2.626], [3.264, 7.694, 1.973], [3.922, 7.111, 5.06], [6.16, 8.45, 3.257], [9.689, 2.392, 8.664], [8.306, 3.544, 6.438], [0.255, 7.973, 2.559], [5.025, 0.317, 8.488], [5.813, 8.907, 5.97], [9.453, 6.965, 9.937], [0.637, 1.288, 2.899], [3.842, 9.803, 3.785], [2.692, 5.352, 2.655], [8.612, 8.72, 5.379]], "Si": [[1.625, 0.84, 6.047], [1.367, 9.453, 8.711], [7.583, 2.236, 2.224], [6.707, 5.123, 2.477], [3.905, 1.447, 4.099], [4.133, 6.015, 6.305], [6.124, 1.47, 8.063], [6.372, 6.79, 8.218], [9.284, 7.248, 8.324], [3.679, 6.171, 1.622], [4.57, 9.086, 9.376], [9.882, 2.112, 4.075], [6.454, 9.311, 1.892]], "Y": [[2.299, 0.1, 1.744], [5.281, 3.997, 9.879], [8.321, 7.398, 3.625], [8.936, 4.71, 9.777], [0.148, 4.601, 6.016], [6.364, 3.564, 5.401], [1.703, 3.431, 2.09], [2.004, 7.279, 3.775]]}}, "run_times": ["a learned potential's quench at 7 K/ps in LAMMPS, 4 melts to a run, 4 runs (400 to 402 atoms): 3,438 to 3,608 s each on 4 vCPUs (AMD EPYC).", "a learned potential's quench of 6 small cells in LAMMPS (78 atoms): 259 s on 4 vCPUs (AMD EPYC).", "r²SCAN relaxation, 6 runs (78 to 80 atoms): 20 to 69 s each on 16 vCPUs (AMD EPYC, Intel Xeon).", "r²SCAN single point, 6 runs (78 to 80 atoms): 6 to 15 s each on 16 vCPUs (AMD EPYC, Intel Xeon).", "HSE06 single point, 6 runs (78 to 80 atoms): 12 to 22 s each on 16 vCPUs (AMD EPYC, Intel Xeon)."]}